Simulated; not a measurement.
{"material": "amorphous Sb₂₁Si₅Se₇₄", "family": "chalcogenide glasses", "design": {"Ge": 0, "As": 0, "Sb": 21, "Si": 5, "Ga": 0, "chalcogens": {"Se": 100}}, "nominal_atomic_percent": {"Sb": 21, "Si": 5, "Se": 74.0}, "method": "One small cell of this glass. Two learned potentials were used, both NEPs fitted to r²SCAN-D3. The second is the first, fitted further with 1,739 structures of Sb with S, Se or Te. The second quenched this cell from the melt, at the density of its own larger glasses. The first's quench, which is also among the runs, only gave the glass's own record its density. r²SCAN-D3 in the DFT code relaxed the atoms without spin, with the volume held, and HSE06 was run on the result. A gap lies between a cell's highest filled and lowest empty levels at Γ. The gap without tail states leaves about four orbitals per hundred atoms out of each band. The formation energy is from the elements' crystals, with no correction. The quench is many orders of magnitude faster than any real melt's, and the glass has no hydrogen or pores, so a deposited film may be denser or lighter. This composition may crystallise or unmix when it is really melted. The potentials' structures are approximate, which can leave the gaps a little too narrow, and the second's haven't been compared with measurements. No glass with Sb and without Ge was compared with measurements.", "check_against_measurements": "None of these values has been checked against measurements.", "atoms_in_the_cell": {"Sb": 18, "Se": 61, "Si": 4}, "shows_crystalline_order": false, "formation_energy_ev_per_atom": -0.135, "r2scan_gap_ev": null, "r2scan_gap_without_tail_states_ev": 1.638, "hse06_gap_ev": null, "hse06_gap_without_tail_states_ev": 2.153, "relaxation": {"converged": true, "largest_force_left_ev_per_angstrom": 0.028}, "structure_from_the_learned_potential": {"cubic_cell_side_angstrom": 13.718, "positions_angstrom": {"Sb": [[1.777, 8.769, 3.143], [13.111, 9.662, 10.027], [4.184, 5.483, 8.155], [9.242, 10.864, 3.938], [9.14, 6.318, 12.822], [4.377, 9.2, 11.311], [2.987, 11.01, 8.358], [7.308, 0.724, 11.952], [6.31, 12.064, 6.121], [6.369, 6.771, 3.087], [3.382, 12.892, 12.362], [3.02, 2.427, 0.882], [10.556, 0.504, 0.149], [0.555, 5.237, 13.349], [13.172, 12.58, 2.625], [4.143, 13.026, 3.082], [10.823, 2.902, 9.019], [9.53, 5.237, 5.033]], "Se": [[12.679, 11.428, 6.576], [5.055, 9.493, 8.817], [12.202, 4.903, 8.021], [10.482, 7.893, 8.846], [5.493, 4.413, 2.083], [2.466, 1.269, 3.117], [4.891, 0.692, 0.242], [11.793, 12.111, 12.88], [2.162, 4.232, 9.376], [0.076, 7.611, 0.61], [6.355, 7.788, 0.526], [7.774, 2.26, 6.912], [2.088, 3.764, 5.581], [7.858, 3.162, 12.99], [9.65, 0.238, 10.494], [0.041, 7.199, 10.482], [6.714, 10.203, 3.31], [8.463, 3.893, 8.432], [13.686, 9.494, 7.457], [12.471, 10.687, 4.335], [7.296, 9.841, 1.022], [11.108, 1.276, 6.955], [10.968, 0.22, 2.725], [2.439, 12.078, 4.867], [13.682, 1.989, 11.79], [3.413, 3.154, 11.024], [13.513, 6.659, 4.965], [11.803, 7.078, 1.787], [5.701, 0.488, 4.815], [4.048, 13.383, 8.897], [1.981, 10.48, 10.782], [8.911, 6.372, 2.778], [4.378, 3.931, 6.088], [10.353, 8.633, 12.529], [0.532, 4.182, 2.045], [7.383, 3.132, 1.591], [4.554, 4.903, 12.104], [12.077, 10.795, 1.084], [11.031, 4.945, 11.545], [2.988, 6.224, 13.268], [6.347, 13.242, 8.509], [2.516, 7.166, 7.103], [13.173, 0.186, 10.313], [11.368, 3.853, 3.799], [2.247, 11.66, 0.75], [5.475, 11.34, 12.24], [7.522, 8.693, 6.7], [3.354, 9.626, 1.21], [8.192, 10.568, 10.185], [3.132, 6.532, 3.348], [8.242, 13.069, 0.214], [8.847, 12.557, 5.852], [9.585, 8.845, 5.606], [7.592, 6.918, 10.795], [3.291, 9.901, 5.031], [13.412, 1.605, 6.777], [0.975, 0.886, 13.614], [10.058, 11.841, 9.54], [0.904, 0.492, 8.494], [7.903, 3.188, 4.747], [6.554, 6.662, 6.063]], "Si": [[1.992, 5.994, 5.245], [12.763, 5.511, 3.127], [11.788, 6.248, 9.822], [9.171, 8.546, 10.605]]}}, "structure_relaxed_by_dft": {"cubic_cell_side_angstrom": 13.718, "positions_angstrom": {"Sb": [[1.81, 8.93, 2.997], [13.284, 9.746, 10.014], [3.86, 4.57, 7.631], [8.73, 9.843, 4.505], [8.847, 6.785, 12.629], [4.455, 9.326, 11.597], [3.405, 11.195, 8.501], [7.582, 0.574, 11.954], [6.133, 12.317, 6.222], [6.253, 6.367, 2.954], [3.346, 13.008, 12.594], [3.078, 2.501, 1.027], [10.601, 0.611, 0.676], [0.606, 5.62, 13.063], [12.672, 12.245, 3.262], [4.071, 12.914, 3.023], [11.389, 3.046, 9.0], [9.482, 5.095, 5.073]], "Se": [[12.904, 11.694, 6.927], [5.382, 9.656, 9.154], [12.309, 5.203, 7.795], [10.988, 8.485, 8.84], [6.117, 3.844, 2.032], [2.289, 1.104, 3.067], [4.939, 0.829, 0.349], [12.027, 12.26, 13.575], [2.342, 3.484, 9.494], [13.55, 7.865, 0.41], [6.549, 8.018, 0.049], [8.917, 1.743, 6.562], [1.083, 3.743, 5.116], [7.987, 3.199, 12.479], [10.055, 0.52, 11.062], [0.404, 7.312, 10.225], [6.408, 9.914, 3.29], [8.831, 3.257, 8.377], [0.44, 9.805, 7.589], [11.798, 10.632, 5.123], [7.557, 9.818, 1.212], [11.876, 1.492, 6.905], [10.617, 0.114, 3.2], [2.441, 11.971, 4.904], [0.005, 1.913, 11.906], [4.146, 3.55, 11.01], [13.287, 7.012, 4.556], [11.524, 7.083, 1.375], [5.681, 0.543, 4.61], [4.194, 13.695, 9.039], [2.186, 10.674, 10.827], [8.842, 6.571, 3.003], [3.306, 3.093, 5.562], [10.112, 9.073, 12.493], [0.258, 4.31, 1.602], [8.23, 3.382, 1.064], [4.259, 5.837, 11.562], [11.691, 10.641, 1.508], [11.053, 5.329, 11.267], [3.137, 6.107, 13.61], [6.47, 13.713, 8.397], [2.45, 6.661, 6.967], [13.258, 13.693, 10.689], [11.344, 3.914, 3.627], [2.065, 11.647, 0.789], [5.455, 11.499, 12.538], [5.956, 7.675, 6.413], [3.467, 9.732, 1.069], [8.349, 11.015, 9.685], [2.903, 6.546, 3.203], [8.216, 13.329, 0.526], [8.654, 12.072, 5.837], [8.158, 8.382, 6.65], [7.792, 7.347, 10.289], [3.243, 9.758, 5.033], [0.486, 1.657, 7.484], [0.962, 1.108, 0.238], [10.192, 12.476, 9.431], [0.999, 13.518, 8.854], [8.072, 2.899, 4.666], [6.226, 5.527, 5.464]], "Si": [[1.567, 5.956, 4.99], [12.569, 5.611, 2.818], [12.035, 6.483, 9.64], [9.3, 9.04, 10.381]]}}, "notes_on_the_results": {"why_null": "Values of r2scan_gap_ev and hse06_gap_ev that aren't known to be sound are left out."}, "run_times": ["the first learned potential's quench at 0.5 K/ps in LAMMPS, 4 melts to a run, 4 runs (400 atoms): 4,707 to 5,686 s each on 4 vCPUs (AMD EPYC).", "the second learned potential's quench at 0.5 K/ps in LAMMPS, 16 melts to a run: 4,689 s on 16 vCPUs (Intel Xeon).", "the second learned potential's quench of small cells in LAMMPS, 6 cells to a run: 188 s on 8 vCPUs (AMD EPYC).", "r²SCAN-D3 relaxation of the atoms in the DFT code, 6 cells to a run: 624 s on 16 vCPUs (Intel Xeon).", "HSE06 single point, 6 cells to a run: 381 s on 16 vCPUs (Intel Xeon).", "r²SCAN-D3 single point, 6 cells to a run: 61 s on 16 vCPUs (Intel Xeon)."]}